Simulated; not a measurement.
{"film": "amorphous In–Ga–Zn oxide (In:Ga:Zn = 1:4:1)", "defect": "one F in place of an O", "series": "F atoms in place of O in amorphous In–Ga–Zn oxide (In:Ga:Zn = 1:4:1), from site to site", "method": "Plane-wave PAW DFT in our DFT code, at the one k-point (¼, ¼, ¼) and at the film's own fixed lattice. r²SCAN found the structures, with the middle of a smooth cutoff at 330 eV in the searches and then at 540 eV. HSE06, DD-PBE0 and HISS are single points at those structures, at 510 eV. DD-PBE0 has 1/ε∞ = 0.294 of exact exchange, by the film's calculated ε∞, and HISS is a double range-separated hybrid. An even number of electrons was relaxed without spin, and then tested for a lower magnetic state in r²SCAN, but not in the hybrids. \"HSE06, relaxed\" is no single point, but has each structure converged again in HSE06. At each charge DFT relaxed starting structures about the site. Where a first round of those gave a form of the wanted sort, with an even number of electrons, a learned potential proposed more. The lowest form of that sort was taken, which needn't be the lowest in the cell. Where hops were searched, it then settled, step by step, into any lower minimum that it reaches with its charge kept, either over less than 0.2 eV or, if that minimum is no hop away, by a way no higher than its lowest hop. The film wasn't annealed about it. At +1 it's the ion F⁻ at the chosen O's site, or within 2.5 Å of it. At −1, r²SCAN searched for a form that traps two further electrons on metals, of which one lies within 4.2 Å of that site or of the ion. Where there is none, or the level (+1/−1) lies over the conduction edge, it's a shallow donor as far as this search shows, and any such trap is at most metastable. Its starts had the ion at or beside its site, so that form and level are for an ion that has had no time to diffuse away. Parting into a neutral vacancy and a distant ion is often lower, and is estimated apart, where both were calculated. That adds the vacancy's formation energy to that of the added ion that is its cell's lowest in r²SCAN, with no interaction or barrier. Charge 0 wasn't searched, since all three traps of one electron that we tested gave it to the band in a larger cell. A hop moves the defect by over 1.5 Å, or changes which anions are bonded to each other. It keeps its charge all the way, and in r²SCAN has a barrier back of at least 0.15 eV. Ways on which the charge leaves for a band weren't aimed at, and don't count. A move of under 2.5 Å counts only if the ion both loses a metal and gains one. Changing places with an O was hardly searched. A hop may only cross the void that it's in, and leaving that can take several times as much, so the lowest doesn't show how mobile it is. Its hops were aimed at places between the film's atoms. Most leave its own site vacant, though an O may move in. Those by way of a second vacancy, which may be far lower, weren't searched. A hop's barrier is r²SCAN's highest saddle over the start, with no zero-point energy or correction for images. Where it has several, those within 0.1 eV of that one were tested too, and some lower ones, as where its prefactor is large. Its rate adds the waiting time over any of them that lengthens the wait by a quarter or more in some method. An untested one may still be the slowest. A rate is along that one way, and counts no time in any minimum but the start. A hop's end may fall further. A single hop may be undone, so these aren't the activation energies of diffusion. Climbing-image nudged elastic bands (NEBs) ran towards the likeliest neighbouring minima. A saddle was sought at each hump, and any that converged was relaxed down both sides, until saddles, or NEBs with no hump, joined the two ends, or a few rounds had run. The lowest hops found are given, with each sort of end in turn. Rates are from harmonic transition-state theory with quantum modes and no thermal expansion, times Skodje and Truhlar's tunnelling factor for a parabolic barrier. A prefactor is one saddle's rate divided by exp(−barrier/kT), so it includes the zero-point energy, which the barrier leaves out. Every method's rate has r²SCAN's prefactor, in which any other mode within 15 cm⁻¹ of zero counts as 15. The modes are the whole cell's, at the lower cutoff. Structures and charges are r²SCAN's. A way that was still unjoined after a few rounds of NEBs was dropped, unless those put it under every joined hop, in which case more were run. In, Ga and Zn count as bonded to O, F or N within 2.65, 2.35 and 2.5 Å, and to Cl within 0.35 more. Two anions are bonded within 2.1 Å, or 2.3 with Cl. A metal's count of O leaves out an added O₂. Its bond to O is broken or made if it passes that length by 0.15 Å on both sides.", "film's_making": "The film is modelled by 8 cubic, periodic and stoichiometric cells of 174 atoms, with no surface and no hydrogen of their own. A learned potential cooled each from a melt, at 10 K/ps from 1,900 to 700 K, at no pressure. r²SCAN relaxed the cells to zero pressure, though a cube keeps a shear stress of about 1 GPa, and aged them: it put a vacancy (neutral, and +2) or a proton at each O, or a hydride beside each metal atom, relaxed, undid that and relaxed again, and kept any form that was over 0.04 eV lower with no O–O or metal–metal bond. A wider search can still find lower ones. A sputtered or ALD film isn't made so, and its structure may differ.", "known_errors": "At 14 sites of seven such defects in two compositions, r²SCAN's search was repeated with about twice the starts and paths. Two, of F and Cl in an O's place, found lower starts and hadn't ended. Of the others' 14 lowest barriers, eight stayed within 0.05 eV, and six fell, by 3 to 23%, so a lower hop is often missed. Converged again in cells four times as large, in r²SCAN at the lower cutoff, 13 barriers moved by 0.06 eV (root mean square; 4% of their mean), and one of them by about 20%. Another, which moves 26 atoms, didn't converge there. At the same structures, 94 r²SCAN barriers, none of them O₂'s, differed in VASP by 0.05 eV (root mean square; 4% of their mean), and the oxide ion's by 9%. Against the RPA at the same structures, 131 barriers of F, Cl, N₂ and the oxide ion differed by 8% in r²SCAN, 4% in HSE06, 5% in DD-PBE0 and 14% in HISS (root mean squares, over their mean of 1.3 eV). These defects' prefactors weren't tested, and nor was the harmonic approximation.", "lab_check": "We know of no measured barrier or rate that is surely this defect's, so these values are unchecked.", "cell": {"atoms": "In12 Ga48 Zn12 O102", "side_Å": 12.8, "film's_density_g/cm³": 5.53}, "site": "cell 8, site 73 (InGa2), an O that was chosen at random, apart from its cell's others", "charges": [{"charge": "+1", "start": {"it_is": "a fluoride ion", "its_anions": [{"atom": "F", "its_metals_(and_how_many_O_each_has)": "Ga at 1.91 Å (4 O), In at 2.44 Å (5 O)", "Bader_charge_e": -0.8}]}, "search": "36 relaxations at neighbouring places, 32 NEBs and 38 saddles, some of which may be the same", "hops": [{"hop": "F moves to another place", "its_move_Å": 3.79, "its_metals": {"kept": "none", "lost": "InGa", "gained": "Ga2"}, "from_its_site_at_the_start_and_the_end_Å": [0.8, 3.3], "an_O_ends_within_1_Å_of_where_it_was": false, "saddles_on_the_way": 1, "film's_change": {"furthest_move": "F by 3.79 Å", "move_over_0.5_Å": "1 F, 1 Zn and 1 O", "bonds_made": "1 In–O and 1 Zn–O"}, "saddle": {"its_unstable_mode_moves_most": "F", "its_anions": [{"atom": "F", "its_metals_(and_how_many_O_each_has)": "Ga at 1.88 Å (4 O), In at 2.30 Å (5 O)", "Bader_charge_e": -0.8}], "atoms_within_3.5_Å_of_the_moving_F_xyz": "F 0.00 0.00 0.00; Ga 1.53 -1.09 0.09; In 0.14 0.89 -2.12; O -1.86 1.21 -1.24; O 1.72 -0.65 -1.77; O -2.05 -1.22 1.04; Ga -2.67 0.21 0.06; O 1.00 -1.93 1.64; O 2.82 0.16 0.43; O 0.87 2.57 -1.13; O 1.44 2.00 1.97; In -0.88 -1.51 2.74; Ga 0.87 3.10 0.61; O -2.42 -1.81 -1.55", "imaginary_wavenumber_cm⁻¹": 79}, "end": {"it_is": "a fluoride ion", "its_anions": [{"atom": "F", "its_metals_(and_how_many_O_each_has)": "Ga at 2.02 Å (4 O), Ga at 2.19 Å (4 O)", "Bader_charge_e": -0.81}]}, "end_over_the_start_eV": {"r²SCAN": 0.83, "HSE06": 0.85, "DD-PBE0": 0.88, "HISS": 0.97, "HSE06, relaxed": 0.84}, "barrier_eV": {"r²SCAN": 1.31, "HSE06": 1.36, "DD-PBE0": 1.4, "HISS": 1.57, "HSE06, relaxed": 1.37}, "barrier's_range_across_methods": {"eV": 0.26, "percent_of_their_mean": 18}, "zero-point_change_eV": -0.05, "rates": {"100 °C": {"prefactor_THz": 21.0, "log10_of_the_rate_per_second": {"r²SCAN": -4.4, "HSE06": -5.1, "DD-PBE0": -5.7, "HISS": -7.8, "HSE06, relaxed": -5.1}, "range_in_decades": 3.5}, "250 °C": {"prefactor_THz": 17.0, "log10_of_the_rate_per_second": {"r²SCAN": 0.6, "HSE06": 0.1, "DD-PBE0": -0.3, "HISS": -1.9, "HSE06, relaxed": 0.1}, "range_in_decades": 2.5}, "400 °C": {"prefactor_THz": 15.0, "log10_of_the_rate_per_second": {"r²SCAN": 3.4, "HSE06": 3.0, "DD-PBE0": 2.7, "HISS": 1.4, "HSE06, relaxed": 2.9}, "range_in_decades": 1.9}}}], "barriers_of_the_other_hops_that_were_found,_in_r²SCAN_at_the_lower_cutoff_eV": [1.46, 1.48, 1.83, 2.96, 2.96, 3.08], "notes": ["While its hops were searched, it settled 0.12 eV under the first search's lowest form, in r²SCAN, and they start from there."]}], "note_on_the_runs": "A run of rough relaxations has up to four, with the time of all and the steps of the longest.", "run_times": ["rough r²SCAN relaxations of a search, in our DFT code, 10 runs (174 atoms): 287 to 1,223 s each on 4 vCPUs (AMD EPYC, Intel Xeon).", "rough r²SCAN bands, with their saddles and descents, in our DFT code, 32 runs (174 atoms): 176 to 12,117 s each on 4 vCPUs (AMD EPYC, AMD EPYC 9755, Intel Xeon).", "r²SCAN saddle search and single point, in our DFT code (174 atoms): 301 s on 8 vCPUs (AMD EPYC).", "single points in HSE06, DD-PBE0, HISS, with the search for lower states, in our DFT code, 2 runs (174 atoms): 40 to 54 s each on one H100.", "HSE06 saddle search and single point, in our DFT code (174 atoms): 26 s on one H100.", "r²SCAN relaxation and single point, in our DFT code (174 atoms): 210 s on 8 vCPUs (AMD EPYC 9755).", "HSE06 relaxation and single point, in our DFT code (174 atoms): 25 s on one H100.", "the whole cell's rough r²SCAN force constants, by finite differences, in our DFT code, 2 runs (174 atoms): 217 to 220 s each on one H100."]}